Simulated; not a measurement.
{"what": "One Ar atom of 50 eV hits a rearranged form of bare β-Si₃N₄(0001), at 30° from the normal, as an ion from a plasma would", "aimed_at": "point 1 of an evenly scattered sequence, travelling at 198° from the x axis", "series": "Other records change one of the energy, the projectile, the angle, the aim and the surface.", "method": "Born–Oppenheimer dynamics on r²SCAN forces from plane-wave PAW DFT in VASP, at a cutoff of 400 eV, with the PAW files Si_GW, N_GW_new, H_GW and Ar_GW, the Γ point, Gaussian smearing of 0.08 eV and no dipole correction. Our script moved the atoms by velocity Verlet, with a varying time step. The slab was relaxed in r²SCAN, to forces of 0.02 eV/Å, and starts at rest, with no thermal or zero-point motion. The Ar arrives as a neutral atom with 50 eV far from the surface, and stands for an ion that has been neutralised on its way in. The atoms at the slab's back are on weak springs, with friction and a mass of at least 16 daltons, so that they take up the shock as a deep solid would. Atoms over 4.9 Å to the side of the first contact have a weaker friction, which takes up what would have spread sideways, unless the projectile has touched them or they're off their sites. Spin-polarised states are tried as atoms come loose. They're also tried every 70 steps while a bond is broken. If a trial's state is lower, and the atom or group that gains the moment is loose, that gets the difference back as motion, having been pulled back by too high a state. Otherwise the difference is lost. Whatever comes clear of the slab is taken out of the cell, and its energy is corrected for the rest of its way by calculating it and the slab apart. The run ends 60 fs after the last atom had 1 eV or was on its way out, or at a limit of time or steps. It goes on for up to 510 fs after the hardest collision while a halogen, or a projectile heavier than He, is driven in and most of the energy is potential, since it may then rebound. If a bond has changed, an atom other than H is over 2 Å from its place, or the slab has gained or lost an atom, it's then relaxed with its back held, which is a sudden quench.", "surface": "The slab was cut from the bulk crystal, with five atomic planes. Its lowest layers are held at the bulk's places, and their cut bonds are capped with H. Its top was annealed with the learned potential PET-MAD-S 1.6, and r²SCAN+rVV10 then chose among several forms. This is the cleaved face, whose threefold Si and twofold N atoms have states in the gap. The crystal's own narrow channels run straight through the slab, to its held back. All that, and any count in its name, describes the surface as it was first made. A further search with nothing added, on learned potentials and then in DFT, found a rearranged form, which is the start here. Its energy against the first, in eV a cell, is -1.51 in r²SCAN+rVV10, -1.93 in RPBE and -1.71 in rev-vdW-DF2. Back bonds broken: 3 Si–N. New ones: 9 Si–N. Pairs of tetrahedra that share an edge, which may be unusually reactive: 9, against 0 at first. A real surface needn't have this form. The cell is Si₄₅N₆₀H₁₈, over 150 Å², and 7.5 Å thick. Here only 60 atoms count as its back, and the rest are free.", "known_errors": "This is one trajectory, and no yield or mean. The first collision changes smoothly with the aim and the energy, but what leaves and what damage stays can change wholly with a shift of a few tenths of an Å, as a real surface's vibrations would bring. The surface is undamaged, where one under a plasma is soon disordered. The electrons stay in their ground state, so an ion's neutralisation energy and any heating of the electrons are left out. Along the part of its path that lies no more than 1 Å outside the slab, Lindhard and Scharff's formula puts the projectile's loss to them at 3.1 eV (6% of its energy), which is only a rough guide for so slow an atom, and ignores the slab's gap, which should lessen it. The usual cells' sizes and frictions were tested with the learned potential NEP89 and a ZBL repulsion, on 780 impacts of Ar at 25 to 75 eV on 13 surfaces, against cells of about 800 to 1,500 atoms, which for the amorphous ones were wider but no deeper. The projectile's fate was the same in 97%, and the energy that it kept differed by a mean 0.4% of the impact's. Where either cell lost an atom off its top, both lost as many in about 70%. The counts of broken bonds differed by 28% of their mean. This sort of impact hasn't been checked against measurements.", "depths": "Depths count down from the host's top, which is the highest atom of its own elements in the slab at rest, outside any loose molecule, and are negative above that. Bonds are judged by distance.", "first_atoms_near_the_line_of_flight_in_r²SCAN": [{"atom": "N", "depth_Å": 1.71, "off_the_line_by_Å": 0.99, "bonded_to": "3 Si", "its_shortest_bond_Å": 1.77, "Bader_charge_e": -2.27}, {"atom": "Si", "depth_Å": 1.86, "off_the_line_by_Å": 1.98, "bonded_to": "4 N", "its_shortest_bond_Å": 1.73, "Bader_charge_e": 3.04}, {"atom": "Si", "depth_Å": 1.93, "off_the_line_by_Å": 0.85, "bonded_to": "4 N", "its_shortest_bond_Å": 1.72, "Bader_charge_e": 3.02}, {"atom": "N", "depth_Å": 1.99, "off_the_line_by_Å": 1.64, "bonded_to": "3 Si", "its_shortest_bond_Å": 1.71, "Bader_charge_e": -2.26}], "outcome_in_r²SCAN": "The Ar is reflected, and keeps 4.96 eV (9.9% of its energy). Nothing else leaves within 440 fs. No bond is left broken or new.", "the_trajectory_in_r²SCAN": {"fs": 440, "steps": 230, "the_projectile's_greatest_depth_Å": 1.69, "its_closest_approaches_Å": {"N": 1.65, "Si": 1.54}, "what_came_clear": [{"what": "Ar", "through": "the top", "clear_after_fs": 216, "kinetic_energy_far_away_eV": 4.96, "degrees_from_the_normal": 13, "turned_by_degrees": 149, "cost_of_the_rest_of_its_way_when_taken_out_eV": 0.02}], "greatest_kinetic_energy_of_one_of_the_slab's_atoms_eV": {"Si": {"in_the_trajectory": 7.45, "from_a_head-on_collision_of_two_free_atoms": 48.48}, "N": {"in_the_trajectory": 9.65, "from_a_head-on_collision_of_two_free_atoms": 38.44}}, "where_the_energy_is_at_the_end_eV": {"the_motion_of_all_that_left": 4.96, "the_motion_of_all_that_stayed": 5.69, "potential_energy": 5.65, "taken_up_by_friction": 34.07, "lost_by_the_total's_error": -0.37}, "some_steps": {"columns": ["fs", "the projectile's depth, Å", "its kinetic energy, eV", "its nearest atom, Å", "the slab's kinetic energy, eV", "the potential energy, eV"], "rows": [[0.8, -2.12, 50.03, "N 3.39", 0.0, -0.03], [5.0, -1.56, 49.95, "N 3.00", 0.0, 0.05], [9.2, -1.0, 49.56, "N 2.71", 0.0, 0.43], [13.4, -0.44, 48.05, "N 2.31", 0.04, 1.89], [17.6, 0.1, 42.52, "N 1.83", 0.62, 6.85], [23.1, 0.67, 30.67, "N 1.69", 6.61, 12.71], [29.4, 1.14, 17.44, "Si 1.54", 12.43, 20.15], [30.5, 1.2, 14.85, "Si 1.54", 13.49, 21.69], [63.5, 1.69, 4.72, "N 2.22", 10.86, 30.85], [130.8, 0.77, 2.68, "N 2.71", 11.11, 24.75], [176.8, -0.99, 4.67, "Si 2.87", 10.07, 19.4], [215.7, -2.84, 4.98, "N 3.86", 6.85, 19.27], [257.7, null, null, null, 7.9, 15.46], [422.7, null, null, null, 6.11, 6.06]]}}, "the_hardest_collision": {"about": "The step with the greatest force on the projectile, before anything had left. Its potential energy counts from the slab at rest and the projectile far away, and is a single point in each method on r²SCAN's structures.", "fs": 30.5, "depth_Å": 1.2, "nearest_atom": "Si", "distance_Å": 1.54, "r²SCAN_force_eV_per_Å": 40.8, "the_projectile's_kinetic_energy_eV": 14.85, "potential_energy_eV": {"r²SCAN": 21.68, "r²SCAN+rVV10": 21.44, "PBEsol": 20.41, "RPBE": 22.11}, "the_methods'_spread": "1.70 eV, which is 3% of the impact's energy"}, "starting_structure": {"about": "36 atoms at and beneath the first contact, relaxed in r²SCAN. All places are in Cartesian Å, with x and y from the aim, and z from the host's top. The line of flight crosses x = y = 0 at z = 1.99.", "cell": [[-6.579, 11.395, 0.0], [-13.158, 0.0, 0.0], [0.0, 0.0, 21.5]], "r²SCAN_gap_on_these_k-points_eV": 3.24, "atoms": ["N -2.62 2.99 0.00", "N 0.45 -3.38 -0.46", "N 2.87 1.80 -0.53", "N -3.71 -2.00 -0.53", "Si -1.06 3.11 -0.61", "Si -1.06 -4.48 -0.61", "Si 2.79 0.11 -0.66", "Si -3.79 -3.69 -0.66", "N 0.05 1.78 -0.78", "Si 1.53 2.92 -0.90", "Si -5.05 -0.88 -0.90", "N -1.05 -1.08 -1.71", "Si -0.14 0.44 -1.86", "N 1.54 -0.16 -1.88", "Si -2.77 -1.41 -1.93", "Si -0.09 -2.56 -1.94", "N -3.85 -0.08 -1.99", "N -1.28 -3.78 -2.19", "N -1.28 3.81 -2.19", "N -0.73 1.16 -3.36", "Si -4.02 0.89 -3.39", "Si 2.56 -2.91 -3.39", "N 0.87 -2.59 -3.40", "N -3.27 -2.32 -3.40", "N 3.31 1.48 -3.40", "N -3.23 2.42 -3.42", "N 3.35 -1.38 -3.42", "Si -1.55 2.71 -3.44", "Si 2.35 0.03 -3.44", "Si -0.40 0.30 -4.86", "N -1.08 -1.29 -4.86", "N 1.32 0.12 -4.86", "Si -2.79 -1.50 -4.86", "Si -0.04 -2.67 -4.86", "N -3.49 0.09 -4.86", "N -0.85 1.14 -6.31"]}, "run_times": ["r²SCAN relaxation in VASP (123 atoms): 603 s on 32 vCPUs (Intel Xeon).", "single points of a free atom or molecule in VASP, in several spin states (r²SCAN) (1 atoms): 32 s on 16 vCPUs (AMD EPYC).", "a leg of a r²SCAN trajectory in VASP, 2 runs (124 atoms): 5,271 to 7,282 s each on 32 vCPUs (Intel Xeon).", "single points in VASP (r²SCAN, r²SCAN+rVV10, PBEsol, RPBE), 2 runs (123 to 124 atoms): 250 to 284 s each on 32 vCPUs (AMD EPYC, Intel Xeon).", "single points of a free atom or molecule in VASP, in several spin states (r²SCAN, r²SCAN+rVV10, PBEsol, RPBE) (1 atoms): 54 s on 16 vCPUs (AMD EPYC).", "r²SCAN single point in VASP, with Bader's charges by critic2 (123 atoms): 191 s on 32 vCPUs (Intel Xeon)."]}